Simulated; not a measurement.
{"title": "Ordered monolayers of R–COOH (R = 1H,1H,2H,2H-perfluorohexyl) on bare Al(111)", "method": "Plane-wave PAW DFT in VASP 6.6.1, at 0 K with no vibrations. rev-vdW-DF2 relaxed the structures, and r²SCAN+rVV10, optB88-vdW and BEEF-vdW are single points on those. The three vdW-DFs use VASP's recommended PAW datasets at 500 eV, and r²SCAN+rVV10 harder ones at 600 eV. The single points have real-space projectors, a dipole correction and on a metal a finer mesh of k-points than the relaxations. Smearing is Gaussian, of 0.15 eV on a metal and otherwise 0.03, and energies are extrapolated to none. At each density, rigid molecules with extended chains were packed from random starts, the learned potential PET-MAD-S with D3 relaxed and varied the best of those, and DFT relaxed the lowest few. The free molecule is the lowest of up to four conformers, with its chain extended.", "known_errors": "This kind of calculation missed our marks against measured monolayers, each of which was compared at its measured density, or else at the one with the lowest energy per molecule. For 33 layers the change of work function was off by 0.5 to 0.6 eV (69 to 87%, by the functional), mostly too negative, which is about as poor as guessing one value. Only 8 of those were measured from a clean face, and there rev-vdW-DF2 was off by 0.4 eV (56%). The tilts of 22 were off by 23° (109%), mostly too large. The thicknesses of 13 were off by 18%, and the densities of 18 by 19%, both mostly too small. The energies are unchecked. A second, harder search of 55 random layers found a packing over 0.1 eV lower for 3 of them, by up to 0.3 eV (16%). It moved their changes of work function, which depend strongly on the packing, by about 0.14 eV (12%) on average, and by up to 1.6 eV. Finer k-points moved 16 layers' energies by at most 0.02 eV (0.3% on average). The layer is a perfect crystal with at most three molecules in its cell, on a flat face. So small a cell can space the heads unevenly, which overstates a layer's crowding. A real layer has disordered chains, domains and pinholes, and may rebuild the face, as thiolates do on Cu, Ag and Au by binding adatoms. The search started from the stated form of the head, with acidic protons free to move, so another form may be lower. No barrier to forming the layer, or to its falling apart, was calculated. The energies leave out the entropy that a gas loses on binding, and any solvent, so they don't by themselves say which density forms. ", "face": {"name": "bare Al(111)", "made": "The slab was cut from the bulk crystal, with 4 atomic layers. The lowest 2 are held at the bulk's places. It keeps the lattice constants of r²SCAN+rVV10, and was relaxed again in each layer's own cell.", "known_error": "This slab is thin: in single points with six more planes, three layers bound 0.05 to 0.14 eV (3 to 4%) more weakly, and their changes of work function were up to 0.1 eV (8%) more negative."}, "molecule": {"formula": "C₇H₅F₉O₂", "smiles": "OC(=O)CCC(F)(F)C(F)(F)C(F)(F)C(F)(F)F", "R": "1H,1H,2H,2H-perfluorohexyl"}, "equation": "R–COOH → RCOO* + ½ H₂", "notation": "* marks what is on the face, and a negative energy is downhill from the clean face and the gas. A tilt is from the face's normal, and the thickness runs from the clean face's highest atom to each molecule's highest, both other than H, and is averaged over the cell's molecules. The change of work function is that of the vacuum level over the face, against that under the slab.", "layers": [{"molecules_per_nm²": 3.63, "area_per_molecule_Å²": 27.6, "molecules_in_the_cell": 1, "k_points": "8×8", "energy_of_the_equation_per_molecule_eV": {"rev-vdW-DF2": -2.22, "r²SCAN+rVV10": -2.36, "optB88-vdW": -2.65, "BEEF-vdW": -2.19}, "energy_per_area_in_rev-vdW-DF2_eV_per_nm²": -8.1, "change_of_work_function_eV": {"rev-vdW-DF2": 0.29, "r²SCAN+rVV10": 0.18, "optB88-vdW": 0.34, "BEEF-vdW": 0.39}, "work_function_of_the_clean_slab_eV": {"rev-vdW-DF2": 4.25, "r²SCAN+rVV10": 4.17, "optB88-vdW": 4.22, "BEEF-vdW": 4.29}, "tilt_of_each_tail_degrees": [39], "thickness_Å": 10.1, "gauche_bonds_within_the_cell's_tails": 0, "each_molecule's_bonds_to_the_face_Å": ["O–Al 1.92, O–Al 1.93"], "packings_relaxed_with_the_potential": 75, "DFT's_other_packings_above_it_eV_per_molecule": [0.03, 0.06]}, {"molecules_per_nm²": 2.9, "area_per_molecule_Å²": 34.4, "molecules_in_the_cell": 1, "k_points": "6×9", "energy_of_the_equation_per_molecule_eV": {"rev-vdW-DF2": -2.19, "r²SCAN+rVV10": -2.26, "optB88-vdW": -2.59, "BEEF-vdW": -2.09}, "energy_per_area_in_rev-vdW-DF2_eV_per_nm²": -6.3, "change_of_work_function_eV": {"rev-vdW-DF2": -0.53, "r²SCAN+rVV10": -0.65, "optB88-vdW": -0.5, "BEEF-vdW": -0.46}, "work_function_of_the_clean_slab_eV": {"rev-vdW-DF2": 4.22, "r²SCAN+rVV10": 4.14, "optB88-vdW": 4.2, "BEEF-vdW": 4.26}, "tilt_of_each_tail_degrees": [56], "thickness_Å": 9.0, "gauche_bonds_within_the_cell's_tails": 0, "each_molecule's_bonds_to_the_face_Å": ["O–Al 1.92, O–Al 1.93"], "packings_relaxed_with_the_potential": 70, "DFT's_other_packings_above_it_eV_per_molecule": [0.03, 0.09]}, {"molecules_per_nm²": 2.42, "area_per_molecule_Å²": 41.3, "molecules_in_the_cell": 1, "k_points": "6×8", "energy_of_the_equation_per_molecule_eV": {"rev-vdW-DF2": -2.19, "r²SCAN+rVV10": -2.28, "optB88-vdW": -2.54, "BEEF-vdW": -2.15}, "energy_per_area_in_rev-vdW-DF2_eV_per_nm²": -5.3, "change_of_work_function_eV": {"rev-vdW-DF2": -0.77, "r²SCAN+rVV10": -0.87, "optB88-vdW": -0.75, "BEEF-vdW": -0.7}, "work_function_of_the_clean_slab_eV": {"rev-vdW-DF2": 4.24, "r²SCAN+rVV10": 4.16, "optB88-vdW": 4.21, "BEEF-vdW": 4.27}, "tilt_of_each_tail_degrees": [65], "thickness_Å": 8.3, "gauche_bonds_within_the_cell's_tails": 0, "each_molecule's_bonds_to_the_face_Å": ["O–Al 1.92, O–Al 1.92"], "packings_relaxed_with_the_potential": 78, "DFT's_other_packings_above_it_eV_per_molecule": [0.02, 0.06]}], "between_the_densities": {"molecules_per_nm²_with_the_lowest_energy_per_molecule": {"rev-vdW-DF2": 3.63, "r²SCAN+rVV10": 3.63, "optB88-vdW": 3.63, "BEEF-vdW": 3.63}, "one_density_is_within_0.05_eV_of_the_lowest_in_every_method": true, "energy_of_each_added_molecule_eV": {"from 2.42 to 2.90 per nm²": {"rev-vdW-DF2": -2.2, "r²SCAN+rVV10": -2.1, "optB88-vdW": -2.9, "BEEF-vdW": -1.8}, "from 2.90 to 3.63 per nm²": {"rev-vdW-DF2": -2.4, "r²SCAN+rVV10": -2.8, "optB88-vdW": -2.9, "BEEF-vdW": -2.5}}, "note": "An added molecule's energy is a small difference between two layers, which magnifies their errors several times."}, "structure_of_one_layer": {"molecules_per_nm²": 3.63, "cell_Å": [[2.82, 4.885, 0.0], [-2.82, 4.885, 0.0], [0.0, 0.0, 36.0]], "atoms_Å": ["Al -1.41 4.07 1.00 held", "Al 0.00 3.26 3.30 held", "Al 1.41 2.45 5.65", "Al -0.01 6.59 7.95", "Al 0.00 1.63 1.00 held", "Al -1.41 5.70 3.30 held", "Al -0.00 4.85 5.72", "Al 1.41 4.13 8.34", "Al 0.00 6.51 1.00 held", "Al 1.41 5.70 3.30 held", "Al -0.00 -0.02 5.67", "Al -1.44 4.12 8.31", "Al 1.41 4.07 1.00 held", "Al 0.00 8.14 3.30 held", "Al -1.42 2.45 5.65", "Al -0.01 1.66 7.92", "O 1.11 4.02 10.23", "C -0.03 3.83 10.80", "O -1.15 4.01 10.21", "C -0.01 3.30 12.20", "C -1.40 3.04 12.79", "C -1.27 2.25 14.07", "F -0.37 2.87 14.92", "F -0.76 0.99 13.80", "C -2.61 2.06 14.85", "F -3.41 1.24 14.08", "F -3.22 3.28 14.94", "C -2.50 1.46 16.28", "F -1.75 2.29 17.06", "F -1.89 0.24 16.20", "C -3.85 1.25 17.04", "F -3.59 0.63 18.21", "F -4.70 0.48 16.33", "F -4.44 2.44 17.31", "H 0.58 2.36 12.15", "H 0.58 3.98 12.83", "H -2.02 2.47 12.08", "H -1.91 3.99 13.00"]}, "run_times": ["rev-vdW-DF2 relaxation of a molecule in VASP, with the learned potential PET-MAD-S choosing the steps, 2 runs (23 atoms): 776 to 960 s each on 32 vCPUs (AMD EPYC).", "single points of a molecule in VASP, in rev-vdW-DF2, optB88-vdW, BEEF-vdW (23 atoms): 309 s on 32 vCPUs (AMD EPYC).", "single points of a molecule in VASP, in r²SCAN+rVV10 (23 atoms): 320 s on 32 vCPUs (AMD EPYC).", "rev-vdW-DF2 relaxation of a molecule in VASP, with the learned potential PET-MAD-S choosing the steps (2 atoms): 160 s on 8 vCPUs (AMD EPYC).", "single points of a molecule in VASP, in rev-vdW-DF2, optB88-vdW, BEEF-vdW (2 atoms): 206 s on 8 vCPUs (AMD EPYC).", "single points of a molecule in VASP, in r²SCAN+rVV10 (2 atoms): 183 s on 8 vCPUs (AMD EPYC).", "search over packings with the learned potential PET-MAD-S and D3, 3 runs (38 to 46 atoms): 187 to 455 s each on 16 vCPUs (AMD EPYC, Intel Xeon).", "rev-vdW-DF2 relaxation in VASP, with the learned potential PET-MAD-S choosing the steps, 17 runs (16 to 46 atoms): 410 to 1,388 s each on 16 vCPUs (AMD EPYC, Intel Xeon).", "single points in VASP, in rev-vdW-DF2, optB88-vdW, BEEF-vdW, 10 runs (16 to 46 atoms): 394 to 1,925 s each on 16 vCPUs (AMD EPYC, Intel Xeon).", "single points in VASP, in r²SCAN+rVV10, 6 runs (16 to 46 atoms): 591 to 1,694 s each on 32 vCPUs (AMD EPYC).", "single points in VASP, in rev-vdW-DF2, with spin, 3 runs (38 to 46 atoms): 485 to 511 s each on 16 vCPUs (AMD EPYC)."]}